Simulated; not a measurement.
{"material": "Pm-3m ScPd₃(110) on P6₃22 CaTa₄O₁₁(11-20)", "family": "metals on semiconductors and insulators", "design": {"substrate": "CaTa4O11", "film": "ScPd3", "fit": 1}, "method": "One abrupt interface between two stoichiometric slabs in vacuum, at 0 K, with the film strained to the substrate. Indices are on the axes of each space group's standard setting. Each crystal was relaxed beforehand in r²SCAN+rVV10 in VASP. The learned potential PET-MAD ranked its faces and endings, and with D3 chose the arrangement, and but for magnetic metals and some other magnets set the film's thinning and inner displacements and each slab's far face, which DFT holds as they are. r²SCAN+rVV10 in our DFT code (PAW, 480 eV, dipole correction) relaxed up to 6 Å on each side of the interface, and the same atoms of each slab alone, for up to three pairs of endings. The values are those of the pair with the highest work of separation less the cost of its two cuts, which is the potential's less what the bare slabs gain in DFT. Band edges are those of the unstrained bulk crystals in HSE06, plus any spin–orbit shift from r²SCAN in VASP, lined up by the atoms' potentials in each slab's middle, and followed to the interface along any field there.", "check_against_measurements": {"summary": "The barriers were compared with published measurements on 249 pairs, whatever face was measured and with a pair's two barriers related by its measured gap, and were 0.45 eV off for electrons and 0.53 for holes (root mean square), with the largest misses on wide gaps. Their differences between two substrates under one metal beat predicting none, though for electrons only narrowly without the gaps of over 5 eV, but those between two metals on one substrate didn't: they were 0.44 eV off against 0.38, though 70% of those measured at 0.2 eV or more had the right sign. The works were compared with those of 62 pairs, mostly from liquid drops on ceramics or glass and then raised by 28% (the median by which the solid metals' calculated surface energies exceed their liquids' measured surface tensions), and were 0.76 J/m² too high on average, most of all on nitrides, SiC and diamond, and their differences were worse than predicting none (1.04 against 0.54 J/m²). The dipole is unchecked. Where two metals' barriers were calculated to differ by 0.65 eV or more, the measured difference was typically a third of that, so a ranking of metals is the calculation's, and may not hold in real contacts. The 25 electron barriers that were calculated at 0.6 eV or less, with 1.5 eV or more for holes, were 0.5 eV too low on average. About a fifth of the library was added after this comparison: most of its magnets, ordered alloys and semimetals, every crystal of over 24 atoms, and those with Pr, Nd or a noble gas. Eleven electron barriers with those metals, seven of them Cr's, were then 0.77 eV off, or 0.43 without Cr on BN, which was 2.2 eV too low. Three more were stopped unfinished.", "properties": {"electron barrier": {"bar": "missed, with an error in a change of substrate of 0.63 eV, against a bar of 0.40 and 1.31 for predicting no change", "least_change_taken_as_resolved": "0.65 eV"}, "hole barrier": {"bar": "missed, with an error in a change of substrate of 0.80 eV, against a bar of 0.40 and 1.71 for predicting no change", "least_change_taken_as_resolved": "0.8 eV"}}, "failed": {"a barrier's change between two metals on one substrate": "an error of 0.44 eV, against a bar of 0.40 and 0.38 for predicting no change", "work of separation": "an error in a change of 1.04 J/m², against a bar of 0.45 and 0.54 for predicting no change"}}, "known_limit": "Against measurements of liquid metals on crystals with a gap, this method's works of separation did worse than predicting no change. They are those of ideal, clean faces, and can be many times the measured ones, above all on diamond, SiC and nitrides.", "warnings": ["Only those faces of CaTa₄O₁₁ that have small cells were tried, so it may have one of lower energy.", "Nothing tests how far the two crystals would react in time, or whether this interface could be grown. Other faces, endings or oxygen contents can give very different values."], "caution": "Some of these results are doubtful; see the notes after them.", "substrate": {"formula": "CaTa4O11", "space_group": "P6_322", "lattice_lengths_A": [6.202, 6.202, 12.276], "face": "(11-20)", "cells_in_the_ending": 1, "outer_planes_before_relaxing": "Ta₂O₂, O₆ at 0.6 Å, Ta₃O₂ at 1.1 Å, O₄ at 1.4 Å (the cut goes through a plane of Ta₃O₄, and leaves it partly filled, with Ta₂O₂)", "on_the_relaxed_bare_face": "each element's outermost atom lies at a depth of 0.0 Å for O, 1.4 Å for Ta and 3.2 Å for Ca", "hse06_gap_eV": 4.95, "r2scan_rvv10_gap_without_spin_orbit_coupling_eV": 4.12, "spin_orbit_coupling_included": true, "bare_ionisation_energy_eV": 9.65, "bare_electron_affinity_eV": 4.7}, "film": {"formula": "ScPd3", "space_group": "Pm-3m", "lattice_lengths_A": [3.966, 3.966, 3.966], "face": "(110)", "cells_in_the_ending": 1, "outer_planes_before_relaxing": "ScPd, Pd₂ at 1.4 Å, ScPd at 2.8 Å", "on_the_relaxed_bare_face": "each element's outermost atom lies at a depth of 0.0 Å for Pd and 0.1 Å for Sc", "note": "The lattice lengths are the unstrained crystal's, and the bare levels the strained film's.", "bare_work_function_eV": 3.79}, "fit": "6 cells of ScPd₃(110) on 1 of CaTa₄O₁₁(11-20), with [1-10] along [1-100], in 131.9 Å² and 312 atoms; the film is strained by +3.2% and −4.2% in the plane and +0.2% along its normal", "values": {"electron_barrier_eV": 0.7, "hole_barrier_eV": 4.25, "work_of_separation_J_per_m2": 1.75, "shortest_distance_across_A": 2.01, "interface_dipole_eV": -1.6}, "standard_errors": {"work_of_separation_J_per_m2": 0.04, "electron_barrier_eV": 0.17, "hole_barrier_eV": 0.17, "interface_dipole_eV": 0.68, "shortest_distance_across_A": 0.01}, "definitions": {"electron_barrier_eV": "The substrate's conduction edge less the Fermi level.", "hole_barrier_eV": "The Fermi level less the substrate's valence edge.", "work_of_separation_J_per_m2": "The energy to part the interface into two relaxed slabs, with the film still strained.", "shortest_distance_across_A": "The shortest distance between an atom of the substrate and one of the film.", "interface_dipole_eV": "How far joining raises the film's levels against the substrate's, from where a common vacuum level puts them.", "standard_errors": "Rough allowances for tied endings, a field in a slab, charge in r²SCAN's bands or a semimetal's gap on the k-mesh. They aren't statistical, and leave out the method's own error."}, "search": ["the learned potential PET-MAD, with D3's dispersion, relaxed 72 placings of 9 pairs of endings, and has a work of separation of 1.96 J/m² for this one", "CaTa₄O₁₁ ends, before relaxing and in one cell of its face, in Ta₂O₂, O₆ at 0.6 Å, Ta₃O₂ at 1.1 Å, O₄ at 1.4 Å (the cut goes through a plane of Ta₃O₄, and leaves it partly filled, with Ta₂O₂)", "ScPd₃ ends, before relaxing and in one cell of its face, in ScPd, Pd₂ at 1.4 Å, ScPd at 2.8 Å"], "other_endings": ["in the same DFT with CaTa₄O₁₁ ending in O₃, Ta₃O₂ at 0.5 Å, O₄ at 0.9 Å, Ca₂Ta₂O₄ at 1.5 Å (the cut goes through a plane of O₆, and leaves it partly filled, with O₃), which ranks 0.03 J/m² behind: electron barrier 1.04 eV, hole barrier 3.91 eV, dipole −0.25 eV and work of separation 1.84 J/m², with a bare ionisation energy of 7.95 eV for CaTa₄O₁₁ and Sc–O nearest across (its joined cell's furthest atom, of O, moved 0.95 Å; less sure, for a field in a slab, states deep in a bare slab's gap and the start of a reaction or of mixing)", "in the same DFT with ScPd₃ ending in Pd, ScPd at 1.4 Å, Pd₂ at 2.8 Å (the cut goes through a plane of Pd₂, and leaves it partly filled, with Pd), which ranks 0.19 J/m² behind: electron barrier 1.01 eV, hole barrier 3.94 eV, dipole −1.51 eV and work of separation 1.74 J/m², with a bare work function of 4.20 eV for ScPd₃ and Sc–O nearest across (its joined cell's furthest atom, of Pd, moved 2.07 Å; less sure, for a rearranged joined cell and a rearranged bare slab)", "another pair of endings ties with the first, in this ranking or in the potential's alone, so its values could have come first"], "bonding": "shortest distance across 2.01 Å (Sc–O, the film's atom first); contacts within 1.17 times their covalent radii and 0.7 Å of both atoms' shortest: Sc–O 9.9 per nm² at 2.01–2.28 Å, Pd–O 0.8 per nm² at 2.38 Å, Pd–Ta 6.8 per nm² at 2.56–3.42 Å, Sc–Ta 0.8 per nm² at 2.94 Å", "structure": {"cell_A": [[10.743, 0.0, 0.0], [0.0, 12.276, 0.0], [0.0, 0.0, 46.08]], "symbols": "Ta O O O O Ca Ca Ta Ta O O O O O O O O Ta O O Ta Ta O O O O O O Ta Ta O O Ta O O O O Ca Ca Ta Ta O O O O O O O O Ta O O Ta Ta O O O O O O Ta Ta O O Ta O O O O Ca Ca Ta Ta O O O O O O O O Ta O O Ta Ta O O O O O O Ta Ta O O Ta O O O O Ca Ca Ta Ta O O O O O O O O Ta O O Ta Ta O O O O O O Ta Ta O O Ta O O O O Ca Ca Ta Ta O O O O O O O O Ta O O Ta Ta O O O O O O Ta Ta O O Ta O O O O Ca Ca Ta Ta O O O O O O O O Ta O O Ta Ta O O O O O O Ta Ta O O Pd Pd Sc Pd Pd Pd Sc Pd Pd Pd Sc Pd Pd Pd Sc Pd Pd Pd Sc Pd Pd Pd Sc Pd Pd Pd Sc Pd Pd Pd Sc Pd Pd Pd Sc Pd Pd Pd Sc Pd Pd Pd Sc Pd Pd Pd Sc Pd Pd Pd Sc Pd Pd Pd Sc Pd Pd Pd Sc Pd Pd Pd Sc Pd Pd Pd Sc Pd Pd Pd Sc Pd Pd Pd Sc Pd Pd Pd Sc Pd Pd Pd Sc Pd Pd Pd Sc Pd Pd Pd Sc Pd Pd Pd Sc Pd Pd Pd Sc Pd Pd Pd Sc Pd Pd Pd Sc Pd Pd Pd Sc Pd Pd Pd Sc Pd Pd Pd Sc Pd", "substrate_atoms": 192, "positions_from_the_learned_potential_A": [[5.38, 12.28, 7.47], [1.32, 6.94, 7.03], [9.41, 5.31, 7.04], [4.41, 1.65, 6.91], [6.34, 10.62, 6.92], [7.36, 3.24, 8.08], [3.39, 9.04, 8.09], [7.07, 9.26, 8.14], [3.68, 3.0, 8.14], [6.99, 0.91, 7.84], [3.77, 6.64, 8.06], [6.97, 5.64, 8.05], [3.75, 11.38, 7.85], [5.58, 8.25, 8.45], [5.16, 4.03, 8.45], [9.23, 0.0, 8.76], [1.51, 12.27, 8.76], [5.37, 6.14, 9.01], [8.46, 8.04, 8.15], [2.28, 4.22, 8.16], [8.94, 6.0, 8.56], [1.8, 6.28, 8.56], [1.95, 8.05, 9.45], [8.78, 4.23, 9.46], [0.0, 6.13, 9.35], [5.38, 12.27, 9.41], [3.38, 2.0, 9.62], [7.38, 10.27, 9.62], [7.48, 0.18, 9.86], [3.27, 12.1, 9.86], [7.63, 2.02, 10.07], [3.12, 10.26, 10.08], [10.74, 12.27, 9.93], [6.53, 6.73, 10.39], [4.23, 5.54, 10.39], [10.44, 1.91, 10.38], [0.31, 10.36, 10.38], [1.73, 3.03, 11.17], [9.02, 9.24, 11.17], [1.72, 9.14, 11.07], [9.02, 3.13, 11.07], [1.79, 0.45, 11.02], [8.95, 6.56, 10.93], [1.8, 5.72, 10.93], [8.95, 11.83, 11.02], [0.24, 8.09, 11.71], [10.5, 4.18, 11.71], [4.03, 12.24, 11.72], [6.71, 0.04, 11.72], [0.0, 6.14, 11.79], [3.08, 8.01, 11.95], [7.66, 4.26, 11.95], [3.42, 6.07, 12.1], [7.34, 6.2, 12.1], [7.48, 8.09, 12.55], [3.26, 4.19, 12.55], [5.37, 6.14, 12.53], [0.0, 0.0, 12.56], [8.72, 1.92, 12.59], [2.03, 10.36, 12.59], [1.93, 0.0, 12.98], [8.81, 0.0, 12.98], [2.32, 1.92, 13.1], [8.42, 10.36, 13.1], [5.37, 0.0, 13.23], [1.33, 6.14, 13.33], [9.41, 6.14, 13.33], [5.08, 1.92, 13.51], [5.66, 10.36, 13.51], [7.16, 3.07, 14.1], [3.58, 9.21, 14.1], [7.16, 9.21, 14.1], [3.58, 3.07, 14.1], [7.16, 0.43, 14.1], [3.58, 6.57, 14.1], [7.16, 5.71, 14.1], [3.58, 11.85, 14.1], [5.66, 8.05, 14.69], [5.08, 4.22, 14.69], [9.41, 0.0, 14.87], [1.33, 0.0, 14.87], [5.37, 6.14, 14.97], [8.42, 8.05, 15.1], [2.32, 4.22, 15.1], [8.81, 6.14, 15.22], [1.93, 6.14, 15.22], [2.03, 8.05, 15.61], [8.72, 4.22, 15.61], [0.0, 6.14, 15.64], [5.37, 0.0, 15.67], [3.35, 1.92, 15.69], [7.4, 10.36, 15.69], [7.3, 0.0, 16.09], [3.44, 0.0, 16.09], [7.69, 1.92, 16.2], [3.05, 10.36, 16.2], [0.0, 0.0, 16.33], [6.7, 6.14, 16.43], [4.04, 6.14, 16.43], [10.45, 1.92, 16.61], [0.29, 10.36, 16.61], [1.79, 3.07, 17.2], [8.95, 9.21, 17.2], [1.79, 9.21, 17.2], [8.95, 3.07, 17.2], [1.79, 0.43, 17.2], [8.95, 6.57, 17.2], [1.79, 5.71, 17.2], [8.95, 11.85, 17.2], [0.29, 8.05, 17.79], [10.45, 4.22, 17.79], [4.04, 0.0, 17.97], [6.7, 0.0, 17.97], [0.0, 6.14, 18.07], [3.05, 8.05, 18.2], [7.69, 4.22, 18.2], [3.44, 6.14, 18.32], [7.3, 6.14, 18.32], [7.4, 8.05, 18.71], [3.35, 4.22, 18.71], [5.37, 6.14, 18.74], [0.0, 0.0, 18.77], [8.72, 1.92, 18.79], [2.03, 10.36, 18.79], [1.93, 0.0, 19.19], [8.81, 0.0, 19.19], [2.32, 1.92, 19.3], [8.42, 10.36, 19.3], [5.37, 0.0, 19.43], [1.33, 6.14, 19.53], [9.41, 6.14, 19.53], [5.08, 1.92, 19.71], [5.66, 10.36, 19.71], [7.2, 3.07, 20.3], [3.62, 9.21, 20.24], [7.17, 9.2, 20.27], [3.58, 3.06, 20.26], [7.11, 0.41, 20.4], [3.59, 6.6, 20.3], [7.18, 5.66, 20.3], [3.63, 11.93, 20.42], [5.66, 8.06, 20.88], [5.07, 4.2, 20.87], [9.36, 0.04, 21.07], [1.28, 0.08, 21.0], [5.4, 6.13, 21.11], [8.41, 8.03, 21.29], [2.31, 4.19, 21.31], [8.83, 6.11, 21.4], [1.95, 6.09, 21.35], [2.05, 7.99, 21.91], [8.76, 4.23, 21.89], [0.01, 6.15, 21.84], [5.43, 0.04, 22.3], [3.34, 1.92, 21.98], [7.42, 10.38, 21.89], [7.39, 12.26, 22.4], [3.54, 0.07, 22.44], [7.67, 1.92, 22.55], [3.2, 10.37, 22.43], [0.03, 0.16, 22.43], [6.71, 6.14, 22.61], [4.04, 6.08, 22.57], [10.53, 1.98, 22.8], [0.36, 10.28, 22.6], [1.83, 3.16, 23.46], [9.0, 9.24, 23.19], [1.84, 9.34, 23.28], [8.81, 3.15, 23.6], [1.75, 0.18, 23.44], [9.02, 6.72, 23.52], [1.8, 5.65, 23.42], [9.12, 11.84, 23.42], [0.46, 8.1, 24.27], [10.39, 4.26, 24.24], [3.9, 0.04, 24.48], [6.96, 12.08, 24.44], [0.07, 6.17, 24.17], [3.45, 8.27, 24.43], [7.65, 4.36, 24.41], [3.44, 6.31, 24.38], [7.25, 6.5, 24.46], [6.99, 8.36, 24.53], [3.74, 4.55, 25.09], [5.33, 6.51, 25.03], [10.74, 12.25, 25.62], [8.98, 1.81, 25.03], [1.7, 10.29, 25.02], [2.07, 12.21, 25.47], [8.74, 11.91, 25.45], [1.65, 1.88, 25.35], [9.3, 10.05, 25.31], [9.17, 3.45, 39.16], [6.47, 3.45, 39.17], [5.14, 1.41, 37.9], [7.82, 1.41, 37.84], [6.48, 3.45, 36.45], [9.17, 3.45, 36.45], [7.82, 1.41, 35.1], [5.13, 1.41, 35.07], [9.16, 3.45, 33.7], [6.48, 3.45, 33.7], [5.13, 1.41, 32.29], [7.82, 1.41, 32.29], [6.48, 3.42, 30.93], [9.17, 3.43, 30.95], [7.79, 1.32, 29.62], [5.08, 1.42, 29.32], [9.15, 3.46, 28.22], [6.43, 3.51, 28.19], [5.45, 0.28, 25.81], [7.71, 1.51, 27.02], [3.8, 3.45, 39.16], [1.1, 3.45, 39.17], [10.51, 1.41, 37.9], [2.45, 1.41, 37.84], [1.1, 3.45, 36.45], [3.8, 3.45, 36.45], [2.45, 1.41, 35.1], [10.5, 1.41, 35.07], [3.79, 3.45, 33.7], [1.1, 3.45, 33.7], [10.5, 1.41, 32.29], [2.45, 1.41, 32.29], [1.11, 3.44, 30.94], [3.81, 3.44, 30.98], [2.44, 1.32, 29.64], [10.52, 1.39, 29.44], [3.76, 3.74, 28.33], [1.11, 3.5, 28.21], [10.62, 1.9, 26.4], [2.98, 1.65, 27.15], [9.17, 7.54, 39.16], [6.47, 7.54, 39.17], [5.14, 5.5, 37.9], [7.82, 5.5, 37.84], [6.48, 7.54, 36.45], [9.17, 7.54, 36.45], [7.82, 5.5, 35.1], [5.13, 5.5, 35.07], [9.16, 7.54, 33.7], [6.48, 7.54, 33.7], [5.13, 5.5, 32.29], [7.82, 5.5, 32.29], [6.48, 7.6, 30.9], [9.16, 7.59, 30.88], [7.82, 5.54, 29.51], [5.19, 5.55, 29.62], [9.17, 7.52, 27.96], [6.48, 7.44, 28.0], [5.07, 5.1, 26.63], [7.82, 5.35, 26.7], [3.8, 7.54, 39.16], [1.1, 7.54, 39.17], [10.51, 5.5, 37.9], [2.45, 5.5, 37.84], [1.1, 7.54, 36.45], [3.8, 7.54, 36.45], [2.45, 5.5, 35.1], [10.5, 5.5, 35.07], [3.79, 7.54, 33.7], [1.1, 7.54, 33.7], [10.5, 5.5, 32.29], [2.45, 5.5, 32.29], [1.1, 7.6, 30.91], [3.8, 7.59, 30.89], [2.43, 5.6, 29.58], [10.49, 5.52, 29.61], [3.86, 7.3, 28.01], [1.13, 7.51, 28.09], [10.43, 5.44, 27.01], [2.2, 5.56, 26.59], [9.17, 11.64, 39.16], [6.47, 11.63, 39.17], [5.14, 9.59, 37.9], [7.82, 9.59, 37.84], [6.48, 11.64, 36.45], [9.17, 11.64, 36.45], [7.82, 9.59, 35.1], [5.13, 9.59, 35.07], [9.16, 11.63, 33.7], [6.48, 11.63, 33.7], [5.13, 9.59, 32.29], [7.82, 9.59, 32.29], [6.45, 11.61, 30.88], [9.17, 11.6, 30.91], [7.82, 9.58, 29.49], [5.13, 9.52, 29.25], [9.21, 11.67, 28.09], [6.5, 11.62, 28.04], [5.23, 8.54, 25.75], [7.7, 9.56, 26.83], [3.8, 11.64, 39.16], [1.1, 11.63, 39.17], [10.51, 9.59, 37.9], [2.45, 9.59, 37.84], [1.1, 11.64, 36.45], [3.8, 11.64, 36.45], [2.45, 9.59, 35.1], [10.5, 9.59, 35.07], [3.79, 11.63, 33.7], [1.1, 11.63, 33.7], [10.5, 9.59, 32.29], [2.45, 9.59, 32.29], [1.09, 11.6, 30.9], [3.81, 11.59, 30.84], [2.46, 9.61, 29.53], [10.52, 9.58, 29.32], [3.9, 11.6, 27.87], [1.18, 11.65, 28.03], [0.16, 9.22, 26.2], [2.77, 9.42, 26.94]], "relaxed_positions_A": [[5.38, 12.28, 7.47], [1.32, 6.94, 7.03], [9.41, 5.31, 7.04], [4.41, 1.65, 6.91], [6.34, 10.62, 6.92], [7.36, 3.24, 8.08], [3.39, 9.04, 8.09], [7.07, 9.26, 8.14], [3.68, 3.0, 8.14], [6.99, 0.91, 7.84], [3.77, 6.64, 8.06], [6.97, 5.64, 8.05], [3.75, 11.38, 7.85], [5.58, 8.25, 8.45], [5.16, 4.03, 8.45], [9.23, 0.0, 8.76], [1.51, 12.27, 8.76], [5.37, 6.14, 9.01], [8.46, 8.04, 8.15], [2.28, 4.22, 8.16], [8.94, 6.0, 8.56], [1.8, 6.28, 8.56], [1.95, 8.05, 9.45], [8.78, 4.23, 9.46], [0.0, 6.13, 9.35], [5.38, 12.27, 9.41], [3.38, 2.0, 9.62], [7.38, 10.27, 9.62], [7.48, 0.18, 9.86], [3.27, 12.1, 9.86], [7.63, 2.02, 10.07], [3.12, 10.26, 10.08], [10.74, 12.27, 9.93], [6.53, 6.73, 10.39], [4.23, 5.54, 10.39], [10.44, 1.91, 10.38], [0.31, 10.36, 10.38], [1.73, 3.03, 11.17], [9.02, 9.24, 11.17], [1.72, 9.14, 11.07], [9.02, 3.13, 11.07], [1.79, 0.45, 11.02], [8.95, 6.56, 10.93], [1.8, 5.72, 10.93], [8.95, 11.83, 11.02], [0.24, 8.09, 11.71], [10.5, 4.18, 11.71], [4.03, 12.24, 11.72], [6.71, 0.04, 11.72], [0.0, 6.14, 11.79], [3.08, 8.01, 11.95], [7.66, 4.26, 11.95], [3.42, 6.07, 12.1], [7.34, 6.2, 12.1], [7.48, 8.09, 12.55], [3.26, 4.19, 12.55], [5.37, 6.14, 12.53], [0.0, 0.0, 12.56], [8.72, 1.92, 12.59], [2.03, 10.36, 12.59], [1.93, 0.0, 12.98], [8.81, 0.0, 12.98], [2.32, 1.92, 13.1], [8.42, 10.36, 13.1], [5.37, 0.0, 13.23], [1.33, 6.14, 13.33], [9.41, 6.14, 13.33], [5.08, 1.92, 13.51], [5.66, 10.36, 13.51], [7.16, 3.07, 14.1], [3.58, 9.21, 14.1], [7.16, 9.21, 14.1], [3.58, 3.07, 14.1], [7.16, 0.43, 14.1], [3.58, 6.57, 14.1], [7.16, 5.71, 14.1], [3.58, 11.85, 14.1], [5.66, 8.05, 14.69], [5.08, 4.22, 14.69], [9.41, 0.0, 14.87], [1.33, 0.0, 14.87], [5.37, 6.14, 14.97], [8.42, 8.05, 15.1], [2.32, 4.22, 15.1], [8.81, 6.14, 15.22], [1.93, 6.14, 15.22], [2.03, 8.05, 15.61], [8.72, 4.22, 15.61], [0.0, 6.14, 15.64], [5.37, 0.0, 15.67], [3.35, 1.92, 15.69], [7.4, 10.36, 15.69], [7.3, 0.0, 16.09], [3.44, 0.0, 16.09], [7.69, 1.92, 16.2], [3.05, 10.36, 16.2], [0.0, 0.0, 16.33], [6.7, 6.14, 16.43], [4.04, 6.14, 16.43], [10.45, 1.92, 16.61], [0.29, 10.36, 16.61], [1.79, 3.07, 17.2], [8.95, 9.21, 17.2], [1.79, 9.21, 17.2], [8.95, 3.07, 17.2], [1.79, 0.43, 17.2], [8.95, 6.57, 17.2], [1.79, 5.71, 17.2], [8.95, 11.85, 17.2], [0.29, 8.05, 17.79], [10.45, 4.22, 17.79], [4.04, 0.0, 17.97], [6.7, 0.0, 17.97], [0.0, 6.14, 18.07], [3.05, 8.05, 18.2], [7.69, 4.22, 18.2], [3.44, 6.14, 18.32], [7.3, 6.14, 18.32], [7.4, 8.05, 18.71], [3.35, 4.22, 18.71], [5.37, 6.14, 18.74], [0.0, 0.0, 18.77], [8.72, 1.92, 18.79], [2.03, 10.36, 18.79], [1.93, 0.0, 19.19], [8.81, 0.0, 19.19], [2.32, 1.92, 19.3], [8.42, 10.36, 19.3], [5.37, 0.0, 19.43], [1.33, 6.14, 19.53], [9.41, 6.14, 19.53], [5.08, 1.92, 19.71], [5.66, 10.36, 19.71], [7.19, 3.06, 20.35], [3.62, 9.2, 20.29], [7.18, 9.19, 20.31], [3.58, 3.06, 20.31], [7.12, 0.4, 20.37], [3.59, 6.6, 20.27], [7.18, 5.66, 20.28], [3.63, 11.93, 20.4], [5.67, 8.05, 20.89], [5.08, 4.21, 20.87], [9.36, 0.06, 21.07], [1.27, 0.04, 20.97], [5.41, 6.13, 21.15], [8.42, 8.03, 21.27], [2.32, 4.21, 21.31], [8.81, 6.09, 21.43], [1.97, 6.12, 21.38], [2.05, 8.02, 21.88], [8.81, 4.21, 21.85], [0.02, 6.17, 21.84], [5.47, 0.04, 22.28], [3.37, 1.91, 21.97], [7.46, 10.37, 21.88], [7.49, 12.27, 22.37], [3.59, 0.05, 22.47], [7.72, 1.91, 22.54], [3.21, 10.39, 22.43], [0.1, 0.15, 22.45], [6.75, 6.1, 22.58], [4.01, 6.09, 22.53], [10.58, 1.98, 22.78], [0.42, 10.32, 22.64], [1.89, 3.12, 23.62], [9.02, 9.2, 23.24], [1.88, 9.33, 23.34], [8.89, 3.13, 23.59], [1.79, 0.29, 23.47], [9.0, 6.68, 23.46], [1.81, 5.67, 23.39], [9.21, 11.85, 23.41], [0.44, 8.14, 24.27], [10.42, 4.27, 24.23], [3.9, -0.08, 24.47], [7.07, 11.99, 24.34], [0.07, 6.2, 24.16], [3.41, 8.23, 24.39], [7.7, 4.33, 24.36], [3.41, 6.25, 24.42], [7.31, 6.41, 24.53], [7.07, 8.27, 24.61], [3.64, 4.46, 25.06], [5.34, 6.37, 24.94], [10.78, 12.24, 25.68], [9.06, 1.8, 25.02], [1.74, 10.35, 25.02], [2.16, 12.28, 25.61], [8.8, 11.93, 25.46], [1.72, 1.85, 25.58], [9.29, 10.06, 25.34], [9.0, 3.5, 39.15], [6.3, 3.5, 39.15], [4.97, 1.46, 37.89], [7.65, 1.46, 37.82], [6.31, 3.5, 36.44], [9.0, 3.5, 36.43], [7.65, 1.46, 35.09], [4.97, 1.46, 35.06], [8.99, 3.5, 33.69], [6.31, 3.5, 33.69], [4.97, 1.46, 32.28], [7.65, 1.46, 32.28], [6.32, 3.5, 30.95], [9.01, 3.49, 30.91], [7.65, 1.38, 29.6], [4.96, 1.46, 29.54], [8.98, 3.48, 28.17], [6.29, 3.46, 28.24], [5.53, -0.33, 25.66], [7.57, 1.47, 26.9], [3.63, 3.5, 39.15], [0.93, 3.5, 39.15], [10.34, 1.46, 37.89], [2.28, 1.46, 37.82], [0.94, 3.5, 36.44], [3.63, 3.5, 36.43], [2.28, 1.46, 35.09], [10.34, 1.46, 35.06], [3.62, 3.5, 33.69], [0.94, 3.5, 33.69], [10.34, 1.46, 32.28], [2.28, 1.46, 32.28], [0.94, 3.48, 30.91], [3.63, 3.5, 30.94], [2.28, 1.41, 29.51], [10.37, 1.43, 29.38], [3.52, 3.53, 28.24], [0.92, 3.61, 28.18], [10.61, 1.9, 26.5], [4.85, 1.76, 26.78], [9.0, 7.59, 39.15], [6.3, 7.59, 39.15], [4.97, 5.55, 37.89], [7.65, 5.55, 37.82], [6.31, 7.59, 36.44], [9.0, 7.6, 36.43], [7.65, 5.55, 35.09], [4.97, 5.55, 35.06], [8.99, 7.59, 33.69], [6.31, 7.59, 33.69], [4.97, 5.55, 32.28], [7.65, 5.55, 32.28], [6.29, 7.64, 30.86], [9.0, 7.64, 30.87], [7.65, 5.6, 29.61], [4.99, 5.52, 29.53], [8.97, 7.66, 27.97], [6.31, 7.49, 28.03], [4.9, 5.01, 26.63], [7.56, 5.37, 26.85], [3.63, 7.59, 39.15], [0.93, 7.59, 39.15], [10.34, 5.55, 37.89], [2.28, 5.55, 37.82], [0.94, 7.59, 36.44], [3.63, 7.6, 36.43], [2.28, 5.55, 35.09], [10.34, 5.55, 35.06], [3.62, 7.59, 33.69], [0.94, 7.59, 33.69], [10.34, 5.55, 32.28], [2.28, 5.55, 32.28], [0.93, 7.64, 30.89], [3.63, 7.62, 30.82], [2.3, 5.59, 29.59], [10.34, 5.61, 29.56], [3.68, 7.23, 27.87], [1.0, 7.62, 28.06], [10.14, 5.55, 26.95], [1.91, 5.63, 26.52], [9.0, 11.69, 39.15], [6.3, 11.68, 39.15], [4.97, 9.64, 37.89], [7.65, 9.64, 37.82], [6.31, 11.69, 36.44], [9.0, 11.69, 36.43], [7.65, 9.64, 35.09], [4.97, 9.64, 35.06], [8.99, 11.69, 33.69], [6.31, 11.69, 33.69], [4.97, 9.64, 32.28], [7.65, 9.64, 32.28], [6.28, 11.64, 30.93], [9.0, 11.65, 30.89], [7.59, 9.65, 29.5], [4.89, 9.58, 29.12], [9.01, 11.7, 28.08], [6.26, 11.73, 28.18], [5.22, 8.38, 25.77], [7.39, 9.76, 26.74], [3.63, 11.69, 39.15], [0.93, 11.68, 39.15], [10.34, 9.64, 37.89], [2.28, 9.64, 37.82], [0.94, 11.69, 36.44], [3.63, 11.69, 36.43], [2.28, 9.64, 35.09], [10.34, 9.64, 35.06], [3.62, 11.69, 33.69], [0.94, 11.69, 33.69], [10.34, 9.64, 32.28], [2.28, 9.64, 32.28], [0.92, 11.67, 30.84], [3.63, 11.65, 30.82], [2.29, 9.67, 29.54], [10.32, 9.63, 29.34], [3.61, 11.95, 27.9], [0.96, 11.64, 27.98], [0.21, 9.3, 26.2], [2.89, 9.58, 26.99]], "largest_force_eV_per_A": 0.032}, "notes_on_the_results": {"warnings": ["CaTa₄O₁₁'s bare levels, and so the dipole, are those of its partly filled plane, and may be far from a real surface's. So may the line-up, where the crystals hardly bond.", "The joined cell has rearranged, moving an atom of Pd in ScPd₃ by 2.6 Å, and another search could end elsewhere.", "Alone, the slab of CaTa₄O₁₁ has rearranged, moving an atom of O by 1.6 Å. Its bare levels are that slab's, and the work is measured against it."]}, "run_times": ["structure search with the learned potential PET-MAD and D3 (312 atoms): 1,592 s on 16 vCPUs (Intel Xeon).", "r²SCAN+rVV10 potentials and edges of a bulk crystal in our DFT code (32 atoms): 14 s on 16 vCPUs (AMD EPYC).", "HSE06 band edges of a bulk crystal in our DFT code (32 atoms): 20 s on 60 vCPUs (AMD EPYC).", "r²SCAN+rVV10 relaxation of a slab in our DFT code, 9 runs (120 to 312 atoms): 90 to 4,516 s each on 16 vCPUs (Intel Xeon).", "r²SCAN+rVV10 single point of a slab in our DFT code, 3 runs (312 atoms): 644 to 885 s each on 60 vCPUs (AMD EPYC, Intel Xeon).", "r²SCAN+rVV10 single point of a slab in our DFT code, 4 runs (120 to 192 atoms): 76 to 470 s each on 16 vCPUs (Intel Xeon)."]}